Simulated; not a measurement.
{"series": "The (112) films of Pt2Si (space group I4/mmm)", "what_changes": "the thickness", "about": "These values are gathered from the members' own records, and the series may have further members that aren't given here. A pair of members is compared in the methods that have both. The methods disagree on it if two put it in opposite orders, each by more than any stated margin, and it's otherwise too close to tell if one is within that margin. Signs are counted likewise. A percentage is null where the mean size is within the margin. Agreement between methods doesn't show that they're right.", "quantities": [{"quantity": "the ballistic conductance per area along [11-1], in 1/(fΩ m²)", "methods_and_checks": ["Plane-wave DFT in VASP, for perfect, free-standing cuts through the crystal, relaxed in r²SCAN in their shortest repeat, and scaled to each other method's lattice. PBEsol+SOC has spin–orbit coupling. Sizes are nominal. The ballistic conductance counts the open channels at 300 K, and isn't a resistivity. It hasn't been checked against measurements."], "members": [{"member": "0.20 nm, of Pt2Si", "r²SCAN": 1.03, "PBEsol": 1.05, "RPBE": 1.03, "PBEsol+SOC": 1.02}, {"member": "0.41 nm, of Pt4Si2", "r²SCAN": 1.08, "PBEsol": 1.13, "RPBE": 1.08, "PBEsol+SOC": 0.721}, {"member": "0.61 nm, of Pt6Si3", "r²SCAN": 0.701, "PBEsol": 0.712, "RPBE": 0.695, "PBEsol+SOC": 0.648}, {"member": "0.81 nm, of Pt8Si4", "r²SCAN": 0.823, "PBEsol": 0.836, "RPBE": 0.804, "PBEsol+SOC": 0.746}, {"member": "1.22 nm, of Pt12Si6", "r²SCAN": 0.52, "PBEsol": 0.548, "RPBE": 0.507, "PBEsol+SOC": 0.489}, {"member": "1.43 nm, of Pt14Si7", "r²SCAN": 0.583, "PBEsol": 0.598, "RPBE": 0.602, "PBEsol+SOC": 0.54}, {"member": "1.83 nm, of Pt18Si9", "r²SCAN": 0.514, "PBEsol": 0.54, "RPBE": 0.498, "PBEsol+SOC": 0.495}], "agreement": {"margin": 0.02, "all methods": {"on_each_member's_sign": {"agree": 7, "disagree": 0}, "on_each_pair's_order": {"agree": 18, "disagree": 2, "too_close_to_tell": 1}}, "PBEsol against r²SCAN": {"on_each_member's_sign": {"agree": 7, "disagree": 0}, "on_each_pair's_order": {"agree": 20, "disagree": 0, "too_close_to_tell": 1}, "mean_difference": 0.0233, "mean_absolute_difference_as_percent_of_the_mean_size": 3.1, "mean_absolute_difference_in_changes_between_members_as_percent_of_their_mean_size": 5.3}, "RPBE against r²SCAN": {"on_each_member's_sign": {"agree": 7, "disagree": 0}, "on_each_pair's_order": {"agree": 20, "disagree": 0, "too_close_to_tell": 1}, "mean_difference": -0.005, "mean_absolute_difference_as_percent_of_the_mean_size": 1.4, "mean_absolute_difference_in_changes_between_members_as_percent_of_their_mean_size": 5.4}, "PBEsol+SOC against r²SCAN": {"on_each_member's_sign": {"agree": 7, "disagree": 0}, "on_each_pair's_order": {"agree": 18, "disagree": 2, "too_close_to_tell": 1}, "mean_difference": -0.0846, "mean_absolute_difference_as_percent_of_the_mean_size": 11.3, "mean_absolute_difference_in_changes_between_members_as_percent_of_their_mean_size": 40.1}}}, {"quantity": "the ballistic conductance per area along [1-10], in 1/(fΩ m²)", "methods_and_checks": ["Plane-wave DFT in VASP, for perfect, free-standing cuts through the crystal, relaxed in r²SCAN in their shortest repeat, and scaled to each other method's lattice. PBEsol+SOC has spin–orbit coupling. Sizes are nominal. The ballistic conductance counts the open channels at 300 K, and isn't a resistivity. It hasn't been checked against measurements."], "members": [{"member": "0.20 nm, of Pt2Si", "r²SCAN": 1.12, "PBEsol": 1.16, "RPBE": 1.13, "PBEsol+SOC": 1.42}, {"member": "0.41 nm, of Pt4Si2", "r²SCAN": 0.648, "PBEsol": 0.668, "RPBE": 0.648, "PBEsol+SOC": 0.491}, {"member": "0.61 nm, of Pt6Si3", "r²SCAN": 0.288, "PBEsol": 0.294, "RPBE": 0.306, "PBEsol+SOC": 0.295}, {"member": "0.81 nm, of Pt8Si4", "r²SCAN": 0.553, "PBEsol": 0.558, "RPBE": 0.532, "PBEsol+SOC": 0.483}, {"member": "1.22 nm, of Pt12Si6", "r²SCAN": 0.407, "PBEsol": 0.422, "RPBE": 0.401, "PBEsol+SOC": 0.37}, {"member": "1.43 nm, of Pt14Si7", "r²SCAN": 0.4, "PBEsol": 0.406, "RPBE": 0.396, "PBEsol+SOC": 0.364}, {"member": "1.83 nm, of Pt18Si9", "r²SCAN": 0.341, "PBEsol": 0.353, "RPBE": 0.354, "PBEsol+SOC": 0.319}], "agreement": {"margin": 0.02, "all methods": {"on_each_member's_sign": {"agree": 7, "disagree": 0}, "on_each_pair's_order": {"agree": 19, "disagree": 0, "too_close_to_tell": 2}}, "PBEsol against r²SCAN": {"on_each_member's_sign": {"agree": 7, "disagree": 0}, "on_each_pair's_order": {"agree": 20, "disagree": 0, "too_close_to_tell": 1}, "mean_difference": 0.0149, "mean_absolute_difference_as_percent_of_the_mean_size": 2.8, "mean_absolute_difference_in_changes_between_members_as_percent_of_their_mean_size": 4.4}, "RPBE against r²SCAN": {"on_each_member's_sign": {"agree": 7, "disagree": 0}, "on_each_pair's_order": {"agree": 20, "disagree": 0, "too_close_to_tell": 1}, "mean_difference": 0.00143, "mean_absolute_difference_as_percent_of_the_mean_size": 1.9, "mean_absolute_difference_in_changes_between_members_as_percent_of_their_mean_size": 5.2}, "PBEsol+SOC against r²SCAN": {"on_each_member's_sign": {"agree": 7, "disagree": 0}, "on_each_pair's_order": {"agree": 19, "disagree": 0, "too_close_to_tell": 2}, "mean_difference": -0.00214, "mean_absolute_difference_as_percent_of_the_mean_size": 16.7, "mean_absolute_difference_in_changes_between_members_as_percent_of_their_mean_size": 47.2}}}, {"quantity": "the excess energy over the bulk and any surplus element, for the nominal surface, as a mean of both faces, in J/m²", "methods_and_checks": ["Plane-wave DFT in VASP, for perfect, free-standing cuts through the crystal, relaxed in r²SCAN in their shortest repeat, and scaled to each other method's lattice. PBEsol+SOC has spin–orbit coupling. Sizes are nominal. The ballistic conductance counts the open channels at 300 K, and isn't a resistivity. It hasn't been checked against measurements."], "members": [{"member": "0.20 nm, of Pt2Si", "r²SCAN": 1.71, "PBEsol": 1.82, "RPBE": 1.32}, {"member": "0.41 nm, of Pt4Si2", "r²SCAN": 1.63, "PBEsol": 1.75, "RPBE": 1.24}, {"member": "0.61 nm, of Pt6Si3", "r²SCAN": 1.5, "PBEsol": 1.63, "RPBE": 1.14}, {"member": "0.81 nm, of Pt8Si4", "r²SCAN": 1.55, "PBEsol": 1.67, "RPBE": 1.19}, {"member": "1.22 nm, of Pt12Si6", "r²SCAN": 1.51, "PBEsol": 1.63, "RPBE": 1.15}, {"member": "1.43 nm, of Pt14Si7", "r²SCAN": 1.52, "PBEsol": 1.64, "RPBE": 1.17}, {"member": "1.83 nm, of Pt18Si9", "r²SCAN": 1.53, "PBEsol": 1.66, "RPBE": 1.17}], "agreement": {"margin": 0.03, "all methods": {"on_each_member's_sign": {"agree": 7, "disagree": 0}, "on_each_pair's_order": {"agree": 13, "disagree": 0, "too_close_to_tell": 8}}, "PBEsol against r²SCAN": {"on_each_member's_sign": {"agree": 7, "disagree": 0}, "on_each_pair's_order": {"agree": 13, "disagree": 0, "too_close_to_tell": 8}, "mean_difference": 0.121, "mean_absolute_difference_as_percent_of_the_mean_size": 7.8, "mean_absolute_difference_in_changes_between_members_as_percent_of_their_mean_size": 8.9}, "RPBE against r²SCAN": {"on_each_member's_sign": {"agree": 7, "disagree": 0}, "on_each_pair's_order": {"agree": 13, "disagree": 0, "too_close_to_tell": 8}, "mean_difference": -0.367, "mean_absolute_difference_as_percent_of_the_mean_size": 23.5, "mean_absolute_difference_in_changes_between_members_as_percent_of_their_mean_size": 20.0}}}]}